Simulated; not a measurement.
{"material": "R32 Ni₃Se₂(10-11) on P4₂/mnm FeGa₃(001)", "family": "metals on semiconductors and insulators", "design": {"substrate": "FeGa3", "film": "Ni3Se2", "fit": 1}, "method": "One abrupt interface between two stoichiometric slabs in vacuum, at 0 K, with the film strained to the substrate. Indices are on the axes of each space group's standard setting. Each crystal was relaxed beforehand in r²SCAN+rVV10 in VASP. The learned potential PET-MAD ranked its faces and endings, and with D3 chose the arrangement, and but for magnetic metals and some other magnets set the film's thinning and inner displacements and each slab's far face, which DFT holds as they are. r²SCAN+rVV10 in our DFT code (PAW, 480 eV, dipole correction) relaxed up to 6 Å on each side of the interface, and the same atoms of each slab alone, for up to three pairs of endings. The values are those of the pair with the highest work of separation less the cost of its two cuts, which is the potential's less what the bare slabs gain in DFT. Band edges are those of the unstrained bulk crystals in HSE06, plus any spin–orbit shift from r²SCAN in VASP, lined up by the atoms' potentials in each slab's middle, and followed to the interface along any field there.", "check_against_measurements": {"summary": "The barriers were compared with published measurements on 249 pairs, whatever face was measured and with a pair's two barriers related by its measured gap, and were 0.45 eV off for electrons and 0.53 for holes (root mean square), with the largest misses on wide gaps. Their differences between two substrates under one metal beat predicting none, though for electrons only narrowly without the gaps of over 5 eV, but those between two metals on one substrate didn't: they were 0.44 eV off against 0.38, though 70% of those measured at 0.2 eV or more had the right sign. The works were compared with those of 62 pairs, mostly from liquid drops on ceramics or glass and then raised by 28% (the median by which the solid metals' calculated surface energies exceed their liquids' measured surface tensions), and were 0.76 J/m² too high on average, most of all on nitrides, SiC and diamond, and their differences were worse than predicting none (1.04 against 0.54 J/m²). The dipole is unchecked. Where two metals' barriers were calculated to differ by 0.65 eV or more, the measured difference was typically a third of that, so a ranking of metals is the calculation's, and may not hold in real contacts. The 25 electron barriers that were calculated at 0.6 eV or less, with 1.5 eV or more for holes, were 0.5 eV too low on average. About a fifth of the library was added after this comparison: most of its magnets, ordered alloys and semimetals, every crystal of over 24 atoms, and those with Pr, Nd or a noble gas. Eleven electron barriers with those metals, seven of them Cr's, were then 0.77 eV off, or 0.43 without Cr on BN, which was 2.2 eV too low. Three more were stopped unfinished.", "properties": {"electron barrier": {"bar": "missed, with an error in a change of substrate of 0.63 eV, against a bar of 0.40 and 1.31 for predicting no change", "least_change_taken_as_resolved": "0.65 eV"}, "hole barrier": {"bar": "missed, with an error in a change of substrate of 0.80 eV, against a bar of 0.40 and 1.71 for predicting no change", "least_change_taken_as_resolved": "0.8 eV"}}, "failed": {"a barrier's change between two metals on one substrate": "an error of 0.44 eV, against a bar of 0.40 and 0.38 for predicting no change", "work of separation": "an error in a change of 1.04 J/m², against a bar of 0.45 and 0.54 for predicting no change"}}, "known_limit": "Against measurements of liquid metals on crystals with a gap, this method's works of separation did worse than predicting no change. They are those of ideal, clean faces, and can be many times the measured ones, above all on diamond, SiC and nitrides.", "warnings": ["Nothing tests how far the two crystals would react in time, or whether this interface could be grown. Other faces, endings or oxygen contents can give very different values."], "caution": "Some of these results are doubtful; see the notes after them.", "substrate": {"formula": "FeGa3", "space_group": "P4_2/mnm", "lattice_lengths_A": [6.168, 6.168, 6.461], "face": "(001)", "cells_in_the_ending": 1, "outer_planes_before_relaxing": "Ga₂, Fe₂Ga₂ at 1.7 Å (the cut goes through a plane of Ga₄, and leaves it partly filled, with Ga₂)", "on_the_relaxed_bare_face": "each element's outermost atom lies at a depth of 0.0 Å for Ga and 1.3 Å for Fe", "hse06_gap_eV": 0.92, "r2scan_rvv10_gap_without_spin_orbit_coupling_eV": 0.58, "spin_orbit_coupling_included": true, "bare_ionisation_energy_eV": 4.81, "bare_electron_affinity_eV": 3.89}, "film": {"formula": "Ni3Se2", "space_group": "R32", "lattice_lengths_A": [5.96, 5.96, 7.173], "face": "(10-11)", "cells_in_the_ending": 1, "outer_planes_before_relaxing": "NiSe, Ni at 1.1 Å, NiSe at 2.1 Å", "on_the_relaxed_bare_face": "each element's outermost atom lies at a depth of 0.0 Å for Se and 0.4 Å for Ni", "note": "The lattice lengths are the unstrained crystal's, and the bare levels the strained film's.", "bare_work_function_eV": 4.88}, "fit": "2 cells of Ni₃Se₂(10-11) on 1 of FeGa₃(001), with [1-210] along [100], in 38.0 Å² and 86 atoms; the film is strained by +4.7% and +3.5% in the plane and −3.7% along its normal", "values": {"electron_barrier_eV": 0.4, "hole_barrier_eV": 0.52, "work_of_separation_J_per_m2": 1.96, "shortest_distance_across_A": 2.3, "interface_dipole_eV": 0.59}, "standard_errors": {"work_of_separation_J_per_m2": 0.07, "electron_barrier_eV": 0.02, "hole_barrier_eV": 0.02, "interface_dipole_eV": 0.07, "shortest_distance_across_A": 0.02}, "definitions": {"electron_barrier_eV": "The substrate's conduction edge less the Fermi level.", "hole_barrier_eV": "The Fermi level less the substrate's valence edge.", "work_of_separation_J_per_m2": "The energy to part the interface into two relaxed slabs, with the film still strained.", "shortest_distance_across_A": "The shortest distance between an atom of the substrate and one of the film.", "interface_dipole_eV": "How far joining raises the film's levels against the substrate's, from where a common vacuum level puts them.", "standard_errors": "Rough allowances for tied endings, a field in a slab, charge in r²SCAN's bands or a semimetal's gap on the k-mesh. They aren't statistical, and leave out the method's own error."}, "search": ["the learned potential PET-MAD, with D3's dispersion, relaxed 80 placings of 2 pairs of endings, and has a work of separation of 2.05 J/m² for this one", "FeGa₃ ends, before relaxing and in one cell of its face, in Ga₂, Fe₂Ga₂ at 1.7 Å (the cut goes through a plane of Ga₄, and leaves it partly filled, with Ga₂)", "Ni₃Se₂ ends, before relaxing and in one cell of its face, in NiSe, Ni at 1.1 Å, NiSe at 2.1 Å", "Ni₃Se₂ is chiral, and the search may have laid it in either hand"], "other_endings": ["in the same DFT with FeGa₃ ending in another arrangement of the same planes, which ranks 0.11 J/m² behind: electron barrier 0.37 eV, hole barrier 0.55 eV, dipole +0.74 eV and work of separation 1.81 J/m², with a bare ionisation energy of 4.70 eV for FeGa₃ and Ni–Ga nearest across (its joined cell's furthest atom, of Ni, moved 1.42 Å; less sure, for states deep in a bare slab's gap, a rearranged joined cell, a rearranged bare slab and the start of a reaction or of mixing)", "another pair of endings ties with the first, in this ranking or in the potential's alone, so its values could have come first"], "bonding": "shortest distance across 2.30 Å (Se–Fe, the film's atom first); contacts within 1.17 times their covalent radii and 0.7 Å of both atoms' shortest: Se–Fe 5.3 per nm² at 2.30–2.31 Å, Ni–Ga 15.8 per nm² at 2.34–2.78 Å, Se–Ga 5.3 per nm² at 2.55–2.83 Å, Ni–Fe 2.6 per nm² at 2.62 Å", "structure": {"cell_A": [[6.168, 0.0, 0.0], [0.0, 6.168, 0.0], [0.0, 0.0, 48.0]], "symbols": "Ga Ga Fe Fe Ga Ga Ga Ga Ga Ga Fe Fe Ga Ga Ga Ga Ga Ga Fe Fe Ga Ga Ga Ga Ga Ga Fe Fe Ga Ga Ga Ga Ga Ga Fe Fe Ga Ga Ga Ga Ga Ga Fe Fe Ga Ga Ga Ga Ga Ga Fe Fe Ga Ga Ga Ga Se Ni Ni Ni Se Se Ni Ni Ni Se Se Ni Ni Ni Se Se Ni Ni Ni Se Se Ni Ni Ni Se Se Ni Ni Ni Se", "substrate_atoms": 56, "positions_from_the_learned_potential_A": [[2.21, 2.2, 7.33], [3.96, 3.95, 7.33], [5.28, 5.28, 8.71], [0.88, 0.89, 8.71], [0.01, 3.09, 8.5], [3.07, 6.15, 8.51], [1.01, 5.15, 10.2], [5.15, 1.02, 10.18], [4.07, 4.06, 10.37], [2.11, 2.11, 10.36], [4.04, 2.13, 11.92], [2.12, 4.04, 11.92], [0.0, 3.08, 11.92], [3.09, 6.17, 11.91], [2.13, 2.13, 13.46], [4.04, 4.04, 13.46], [5.21, 0.96, 13.63], [0.96, 5.21, 13.63], [5.2, 5.2, 15.16], [0.97, 0.97, 15.16], [0.0, 3.08, 15.16], [3.08, 0.0, 15.16], [0.96, 5.21, 16.69], [5.21, 0.96, 16.69], [4.04, 4.04, 16.86], [2.13, 2.13, 16.86], [4.05, 2.12, 18.39], [2.12, 4.05, 18.39], [0.0, 3.08, 18.39], [3.08, 0.0, 18.39], [2.13, 2.13, 19.92], [4.04, 4.04, 19.92], [5.21, 0.96, 20.09], [0.96, 5.21, 20.09], [5.2, 5.2, 21.62], [0.97, 0.97, 21.62], [0.0, 3.08, 21.62], [3.08, 0.0, 21.62], [0.96, 5.21, 23.15], [5.21, 0.96, 23.15], [4.04, 4.04, 23.32], [2.13, 2.13, 23.32], [4.05, 2.12, 24.85], [2.11, 4.05, 24.85], [6.16, 3.09, 24.83], [3.1, 6.17, 24.86], [2.08, 2.15, 26.35], [4.06, 4.01, 26.41], [5.26, 0.99, 26.56], [0.93, 5.13, 26.58], [5.19, 5.2, 28.1], [0.98, 0.96, 28.05], [5.89, 2.98, 28.38], [3.14, 0.11, 27.98], [3.78, 4.65, 29.96], [2.28, 2.52, 29.29], [1.0, 1.91, 40.67], [0.04, 5.9, 40.38], [5.61, 3.52, 39.59], [3.38, 4.4, 38.52], [1.06, 5.05, 38.54], [1.1, 2.13, 36.53], [0.29, 5.94, 36.54], [5.66, 3.63, 35.53], [3.36, 4.38, 34.56], [1.09, 5.16, 34.47], [1.14, 2.2, 32.57], [0.38, 5.91, 32.37], [5.5, 3.67, 31.54], [0.43, 1.67, 30.49], [0.51, 5.67, 29.78], [4.08, 5.0, 40.67], [3.12, 2.82, 40.38], [2.52, 0.43, 39.59], [0.3, 1.31, 38.52], [4.15, 1.97, 38.54], [4.18, 5.22, 36.53], [3.37, 2.86, 36.54], [2.58, 0.54, 35.53], [0.28, 1.3, 34.52], [4.18, 2.05, 34.51], [4.25, 5.26, 32.64], [3.31, 2.94, 32.5], [2.65, 0.37, 31.54], [1.7, 4.15, 30.96], [4.28, 1.82, 30.71]], "relaxed_positions_A": [[2.21, 2.2, 7.33], [3.96, 3.95, 7.33], [5.28, 5.28, 8.71], [0.88, 0.89, 8.71], [0.01, 3.09, 8.5], [3.07, 6.15, 8.51], [1.01, 5.15, 10.2], [5.15, 1.02, 10.18], [4.07, 4.06, 10.37], [2.11, 2.11, 10.36], [4.04, 2.13, 11.92], [2.12, 4.04, 11.92], [0.0, 3.08, 11.92], [3.09, 6.17, 11.91], [2.13, 2.13, 13.46], [4.04, 4.04, 13.46], [5.21, 0.96, 13.63], [0.96, 5.21, 13.63], [5.2, 5.2, 15.16], [0.97, 0.97, 15.16], [0.0, 3.08, 15.16], [3.08, 0.0, 15.16], [0.96, 5.21, 16.69], [5.21, 0.96, 16.69], [4.04, 4.04, 16.86], [2.13, 2.13, 16.86], [4.05, 2.12, 18.39], [2.12, 4.05, 18.39], [0.0, 3.08, 18.39], [3.08, 0.0, 18.39], [2.13, 2.13, 19.92], [4.04, 4.04, 19.92], [5.21, 0.96, 20.09], [0.96, 5.21, 20.09], [5.2, 5.2, 21.62], [0.97, 0.97, 21.62], [0.0, 3.08, 21.62], [3.08, 0.0, 21.62], [0.96, 5.21, 23.15], [5.21, 0.96, 23.15], [4.04, 4.04, 23.32], [2.13, 2.13, 23.32], [4.05, 2.11, 24.85], [2.11, 4.05, 24.84], [6.15, 3.09, 24.85], [3.08, 6.16, 24.86], [2.07, 2.15, 26.34], [4.05, 4.02, 26.39], [5.23, 1.0, 26.58], [0.94, 5.13, 26.58], [5.19, 5.19, 28.1], [0.98, 0.96, 28.05], [5.93, 2.99, 28.34], [3.13, 0.1, 27.97], [3.77, 4.64, 29.94], [2.29, 2.49, 29.33], [1.04, 1.93, 40.71], [0.08, 5.91, 40.41], [5.65, 3.53, 39.62], [3.42, 4.41, 38.56], [1.11, 5.06, 38.57], [1.14, 2.14, 36.57], [0.33, 5.95, 36.57], [5.7, 3.64, 35.56], [3.41, 4.4, 34.6], [1.13, 5.16, 34.51], [1.21, 2.19, 32.58], [0.4, 5.9, 32.37], [5.53, 3.73, 31.46], [0.44, 1.63, 30.52], [0.53, 5.65, 29.77], [4.12, 5.01, 40.71], [3.17, 2.83, 40.41], [2.56, 0.45, 39.62], [0.34, 1.32, 38.56], [4.19, 1.98, 38.57], [4.22, 5.23, 36.57], [3.41, 2.87, 36.57], [2.62, 0.56, 35.56], [0.32, 1.3, 34.55], [4.23, 2.07, 34.55], [4.28, 5.25, 32.65], [3.36, 3.01, 32.52], [2.66, 0.4, 31.6], [1.72, 4.17, 30.96], [4.31, 1.83, 30.73]], "largest_force_eV_per_A": 0.024}, "notes_on_the_results": {"warnings": ["Alone, the slab of FeGa₃ has states deep in its gap, as a face that isn't fully reconstructed does. Its bare levels, the dipole and the work may therefore be far from a real surface's, and so may the line-up where the crystals hardly bond.", "The joined cell has rearranged, moving an atom of Ni in Ni₃Se₂ by 1.8 Å, and another search could end elsewhere.", "Alone, the slab of Ni₃Se₂ has rearranged, moving an atom of Ni by 2.3 Å. Its bare levels are that slab's, and the work is measured against it."]}, "run_times": ["structure search with the learned potential PET-MAD and D3 (86 atoms): 348 s on 16 vCPUs (AMD EPYC).", "r²SCAN+rVV10 potentials and edges of a bulk crystal in our DFT code (16 atoms): 7 s on 16 vCPUs (AMD EPYC).", "HSE06 band edges of a bulk crystal in our DFT code (16 atoms): 9 s on 60 vCPUs (AMD EPYC).", "r²SCAN+rVV10 relaxation of a slab in our DFT code, 5 runs (30 to 86 atoms): 102 to 948 s each on 16 vCPUs (AMD EPYC, Intel Xeon).", "r²SCAN+rVV10 single point of a slab in our DFT code, 5 runs (30 to 86 atoms): 78 to 359 s each on 16 vCPUs (AMD EPYC, Intel Xeon)."]}